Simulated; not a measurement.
{"formula": "Mn2Pt9Al", "space_group": "P4/mmm", "property": "magnetic ground state among collinear orders", "method": {"name": "r²SCAN", "program": "dft", "known_error": "On metals of V to Ni other than oxides and halides in our tests, it told rightly whether a magnet has a net moment or is an antiferromagnet in 82 of 96, made strong magnets' net moments 14% too large on average, and gave moments to 13 of 22 that have no magnetic order. Its competing phases and elements may have used any of our builds. Put on one zero, their energies agreed within 0.13 meV per atom in nine of ten, but about one magnetic run in fifty ended in another state."}, "notes": ["The moments are spins alone, and a site's is that within a sphere whose radius is about 0.4 of its atom's shortest bond.", "A label such as Pt2 counts that element's sites, in the structure's order.", "The values with spin–orbit coupling rest on a further run, with no atom moved and the spins started along c. All the others leave it out.", "The polarisation is averaged over about 0.1 eV.", "Moments that are too large can reverse the polarisation's sign, as they do in iron.", "In our tests r²SCAN made most magnetic metals' net moments too large, a few by over half. A weak moment can be several times too large, and even a large one may not be real."], "caution": "Some of these results are doubtful; see the notes after them.", "values": {"magnetic_order": "ferromagnetic", "kind_of_order_is_decided_in_this_method": true, "net_moment_μB_per_formula_unit": 9.08, "magnetisation_T": 0.59, "site_moments_μB": {"Mn": 4.06, "Pt2": 0.21, "Pt3": 0.19, "Pt4": 0.09}, "spin_polarisation_at_fermi_level_percent": 16, "with_spin_orbit": {"sizes_of_spin_moments_μB": {"Mn": 4.05, "Pt": {"from": 0.0, "to": 0.18}}, "net_spin_moment_μB_per_formula_unit": 8.93}, "without_it_on_the_same_k_points": {"sizes_of_spin_moments_μB": {"Mn": 4.07, "Pt": {"from": 0.01, "to": 0.18}}, "net_spin_moment_μB_per_formula_unit": 8.93}, "list_of_orders": [{"order": "parallel spins", "energy_meV_per_magnetic_atom": 0}, {"order": "spins opposed in none of the Mn–Mn pairs at 3.91 Å, none at 5.52 Å and all at 7.78 Å", "energy_meV_per_magnetic_atom": 13.1}, {"order": "spins opposed in 1/5 of the Mn–Mn pairs at 3.91 Å, half at 5.52 Å and none at 7.78 Å", "energy_meV_per_magnetic_atom": 41}, {"order": "spins opposed in 3/5 of the Mn–Mn pairs at 3.91 Å, 3/4 at 5.52 Å and all at 7.78 Å", "energy_meV_per_magnetic_atom": 50}, {"order": "spins opposed in all of the Mn–Mn pairs at 3.91 Å, none at 5.52 Å and none at 7.78 Å", "energy_meV_per_magnetic_atom": 158}]}, "structure": {"cell": {"a": 3.908, "c": 11.678}, "sites": [["Mn", "2g", 0, 0, 0.333], ["Pt", "1c", 0.5, 0.5, 0], ["Pt", "2e", 0, 0.5, 0.5], ["Pt", "2h", 0.5, 0.5, 0.3319], ["Pt", "4i", 0, 0.5, 0.1644], ["Al", "1a", 0, 0, 0]], "relaxed_in": "r²SCAN", "starting_structure": "a guess, made by putting other elements into a known structure and scaling its cell"}, "ground_state": {"method": "r²SCAN", "program": "dft", "energy_above_hull_meV_per_atom": 8}, "notes_on_the_results": {"notes": ["By their coarse meshes of k-points, the list's energies can be several meV off.", "This is the lowest state found from 13 collinear starts. The list's distances and energies, per Mn, are from rougher runs with fewer k-points, on the structure relaxed from parallel spins. With the full k-points, and relaxed only where that promised a gain, the best other state lies 15.9 meV per Mn higher. The list leaves out further states, from +51 up."]}}